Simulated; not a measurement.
{"material": "P6₃/mmc Ti(0001) on Cmce P(010)", "family": "metals on semiconductors and insulators", "design": {"substrate": "P", "film": "Ti", "fit": 1}, "method": "One abrupt interface between two stoichiometric slabs in vacuum, at 0 K, with the film strained to the substrate. Indices are on the axes of each space group's standard setting. Each crystal was relaxed beforehand in r²SCAN+rVV10 in VASP. The learned potential PET-MAD ranked its faces and endings, and with D3 chose the arrangement, and but for magnetic metals and some other magnets set the film's thinning and inner displacements and each slab's far face, which DFT holds as they are. r²SCAN+rVV10 in our DFT code (PAW, 480 eV, dipole correction) relaxed up to 6 Å on each side of the interface, and the same atoms of each slab alone, for up to three pairs of endings. The values are those of the pair with the highest work of separation less the cost of its two cuts, which is the potential's less what the bare slabs gain in DFT. Band edges are those of the unstrained bulk crystals in HSE06, plus any spin–orbit shift from r²SCAN in VASP, lined up by the atoms' potentials in each slab's middle, and followed to the interface along any field there.", "check_against_measurements": {"summary": "The barriers were compared with published measurements on 249 pairs, whatever face was measured and with a pair's two barriers related by its measured gap, and were 0.45 eV off for electrons and 0.53 for holes (root mean square), with the largest misses on wide gaps. Their differences between two substrates under one metal beat predicting none, though for electrons only narrowly without the gaps of over 5 eV, but those between two metals on one substrate didn't: they were 0.44 eV off against 0.38, though 70% of those measured at 0.2 eV or more had the right sign. The works were compared with those of 62 pairs, mostly from liquid drops on ceramics or glass and then raised by 28% (the median by which the solid metals' calculated surface energies exceed their liquids' measured surface tensions), and were 0.76 J/m² too high on average, most of all on nitrides, SiC and diamond, and their differences were worse than predicting none (1.04 against 0.54 J/m²). The dipole is unchecked. Where two metals' barriers were calculated to differ by 0.65 eV or more, the measured difference was typically a third of that, so a ranking of metals is the calculation's, and may not hold in real contacts. The 25 electron barriers that were calculated at 0.6 eV or less, with 1.5 eV or more for holes, were 0.5 eV too low on average. About a fifth of the library was added after this comparison: most of its magnets, ordered alloys and semimetals, every crystal of over 24 atoms, and those with Pr, Nd or a noble gas. Eleven electron barriers with those metals, seven of them Cr's, were then 0.77 eV off, or 0.43 without Cr on BN, which was 2.2 eV too low. Three more were stopped unfinished.", "properties": {"electron barrier": {"bar": "missed, with an error in a change of substrate of 0.63 eV, against a bar of 0.40 and 1.31 for predicting no change", "least_change_taken_as_resolved": "0.65 eV"}, "hole barrier": {"bar": "missed, with an error in a change of substrate of 0.80 eV, against a bar of 0.40 and 1.71 for predicting no change", "least_change_taken_as_resolved": "0.8 eV"}}, "failed": {"a barrier's change between two metals on one substrate": "an error of 0.44 eV, against a bar of 0.40 and 0.38 for predicting no change", "work of separation": "an error in a change of 1.04 J/m², against a bar of 0.45 and 0.54 for predicting no change"}}, "known_limit": "Against measurements of liquid metals on crystals with a gap, this method's works of separation did worse than predicting no change. They are those of ideal, clean faces, and can be many times the measured ones, above all on diamond, SiC and nitrides. Our DFT code often warns that a k-mesh, which is shifted off Γ, lacks the crystal's symmetry. For 107 bulk crystals with that warning, the HSE06 gaps were within 0.1 eV of VASP's. Its effect on the slabs is untested.", "warnings": ["Nothing tests how far the two crystals would react in time, or whether this interface could be grown. Other faces, endings or oxygen contents can give very different values."], "caution": "Some of these results are doubtful; see the notes after them.", "substrate": {"formula": "P", "space_group": "Cmce", "lattice_lengths_A": [3.287, 10.659, 4.484], "face": "(010)", "cells_in_the_ending": 1, "outer_planes_before_relaxing": "P₂, P₂ at 2.1 Å", "hse06_gap_eV": 0.39, "r2scan_rvv10_gap_without_spin_orbit_coupling_eV": 0.01, "spin_orbit_coupling_included": false, "bare_ionisation_energy_eV": 4.66, "bare_electron_affinity_eV": 4.27}, "film": {"formula": "Ti", "space_group": "P6_3/mmc", "lattice_lengths_A": [2.93, 2.93, 4.638], "face": "(0001)", "cells_in_the_ending": 1, "outer_planes_before_relaxing": "Ti, Ti at 2.3 Å", "note": "The lattice lengths are the unstrained crystal's, and the bare levels the strained film's.", "bare_work_function_eV": 4.7}, "fit": "12 cells of Ti(0001) on 6 of P(010), with [1-210] along [001], in 88.4 Å² and 180 atoms; the film is strained by +2.0% and −2.8% in the plane and +0.1% along its normal", "values": {"electron_barrier_eV": 0.23, "hole_barrier_eV": 0.16, "work_of_separation_J_per_m2": 3.43, "shortest_distance_across_A": 2.29, "interface_dipole_eV": 0.2}, "standard_errors": {"electron_barrier_eV": 0.2, "hole_barrier_eV": 0.2, "interface_dipole_eV": 0.2}, "definitions": {"electron_barrier_eV": "The substrate's conduction edge less the Fermi level.", "hole_barrier_eV": "The Fermi level less the substrate's valence edge.", "work_of_separation_J_per_m2": "The energy to part the interface into two relaxed slabs, with the film still strained.", "shortest_distance_across_A": "The shortest distance between an atom of the substrate and one of the film.", "interface_dipole_eV": "How far joining raises the film's levels against the substrate's, from where a common vacuum level puts them.", "standard_errors": "Rough allowances for tied endings, a field in a slab, charge in r²SCAN's bands or a semimetal's gap on the k-mesh. They aren't statistical, and leave out the method's own error."}, "search": ["the learned potential PET-MAD, with D3's dispersion, relaxed 32 placings, and has a work of separation of 3.71 J/m² for this one", "P ends, before relaxing and in one cell of its face, in P₂, P₂ at 2.1 Å", "Ti ends, before relaxing and in one cell of its face, in Ti, Ti at 2.3 Å"], "other_endings": [], "bonding": "shortest distance across 2.29 Å (Ti–P, the film's atom first); contacts within 1.17 times their covalent radii and 0.7 Å of both atoms' shortest: Ti–P 43.0 per nm² at 2.29–2.89 Å", "structure": {"cell_A": [[0.0, 8.967, 0.0], [-9.861, 0.0, 0.0], [0.0, 0.0, 48.0]], "symbols": "P P P P P P P P P P P P P P P P P P P P P P P P P P P P P P P P P P P P P P P P P P P P P P P P P P P P P P P P P P P P P P P P P P P P P P P P P P P P P P P P P P P P P P P P P P P P P P P P P P P P P P P P P P P P P P P P P P P P P P P P Ti Ti Ti Ti Ti Ti Ti Ti Ti Ti Ti Ti Ti Ti Ti Ti Ti Ti Ti Ti Ti Ti Ti Ti Ti Ti Ti Ti Ti Ti Ti Ti Ti Ti Ti Ti Ti Ti Ti Ti Ti Ti Ti Ti Ti Ti Ti Ti Ti Ti Ti Ti Ti Ti Ti Ti Ti Ti Ti Ti", "substrate_atoms": 120, "positions_from_the_learned_potential_A": [[-4.94, 1.89, 6.83], [-6.58, 0.44, 6.82], [-4.94, 2.67, 8.92], [-6.58, 4.14, 8.91], [-6.57, 1.85, 12.13], [-4.93, 0.39, 12.13], [-6.57, 2.63, 14.24], [-4.93, 4.1, 14.24], [-4.93, 1.85, 17.46], [-6.57, 0.39, 17.46], [-4.93, 2.63, 19.57], [-6.57, 4.1, 19.57], [-6.57, 1.85, 22.79], [-4.93, 0.39, 22.79], [-6.57, 2.63, 24.9], [-4.93, 4.1, 24.9], [-4.95, 1.57, 28.24], [-6.57, 0.07, 28.34], [-4.9, 1.88, 30.44], [-6.89, 5.55, 30.36], [-4.94, 6.38, 6.83], [-6.58, 4.92, 6.82], [-4.94, 7.16, 8.92], [-6.58, 8.62, 8.91], [-6.57, 6.34, 12.13], [-4.93, 4.87, 12.13], [-6.57, 7.11, 14.24], [-4.93, 8.58, 14.24], [-4.93, 6.34, 17.46], [-6.57, 4.87, 17.46], [-4.93, 7.11, 19.57], [-6.57, 8.58, 19.57], [-6.57, 6.34, 22.79], [-4.93, 4.87, 22.79], [-6.57, 7.11, 24.9], [-4.93, 8.58, 24.9], [-4.96, 6.44, 27.97], [-6.93, 5.43, 28.19], [-4.41, 6.96, 30.12], [-6.5, 8.76, 30.59], [-1.65, 1.89, 6.83], [-3.3, 0.44, 6.82], [-1.65, 2.67, 8.92], [-3.3, 4.14, 8.91], [-3.29, 1.85, 12.13], [-1.64, 0.39, 12.13], [-3.29, 2.63, 14.24], [-1.64, 4.1, 14.24], [-1.64, 1.85, 17.46], [-3.29, 0.39, 17.46], [-1.64, 2.63, 19.57], [-3.29, 4.1, 19.57], [-3.29, 1.85, 22.79], [-1.64, 0.39, 22.79], [-3.29, 2.63, 24.9], [-1.64, 4.1, 24.9], [-1.64, 2.16, 28.34], [-3.04, 0.45, 27.99], [-1.58, 2.44, 30.58], [-4.24, 4.0, 30.19], [-1.65, 6.38, 6.83], [-3.3, 4.92, 6.82], [-1.65, 7.16, 8.92], [-3.3, 8.62, 8.91], [-3.29, 6.34, 12.13], [-1.64, 4.87, 12.13], [-3.29, 7.11, 14.24], [-1.64, 8.58, 14.24], [-1.64, 6.34, 17.46], [-3.29, 4.87, 17.46], [-1.64, 7.11, 19.57], [-3.29, 8.58, 19.57], [-3.29, 6.34, 22.79], [-1.64, 4.87, 22.79], [-3.29, 7.11, 24.9], [-1.64, 8.58, 24.9], [-2.0, 5.77, 28.2], [-3.81, 4.47, 27.99], [-1.96, 5.65, 30.36], [-2.78, 8.39, 29.93], [-8.23, 1.89, 6.83], [-0.01, 0.44, 6.82], [-8.23, 2.67, 8.92], [-0.01, 4.14, 8.91], [0.0, 1.85, 12.13], [-8.22, 0.39, 12.13], [0.0, 2.63, 14.24], [-8.22, 4.1, 14.24], [-8.22, 1.85, 17.46], [0.0, 0.39, 17.46], [-8.22, 2.63, 19.57], [0.0, 4.1, 19.57], [0.0, 1.85, 22.79], [-8.22, 0.39, 22.79], [0.0, 2.63, 24.9], [-8.22, 4.1, 24.9], [-7.98, 1.78, 27.98], [-0.02, 0.66, 28.24], [-7.72, 2.81, 29.92], [-9.34, 4.24, 30.11], [-8.23, 6.38, 6.83], [-0.01, 4.92, 6.82], [-8.23, 7.16, 8.92], [-0.01, 8.62, 8.91], [0.0, 6.34, 12.13], [-8.22, 4.87, 12.13], [0.0, 7.11, 14.24], [-8.22, 8.58, 14.24], [-8.22, 6.34, 17.46], [0.0, 4.87, 17.46], [-8.22, 7.11, 19.57], [0.0, 8.58, 19.57], [0.0, 6.34, 22.79], [-8.22, 4.87, 22.79], [0.0, 7.11, 24.9], [-8.22, 8.58, 24.9], [-8.74, 6.74, 27.99], [-0.03, 4.77, 27.97], [-9.16, 7.2, 30.19], [-9.82, 0.35, 30.43], [-6.19, 1.12, 41.18], [-7.9, 1.12, 39.0], [-6.17, 1.12, 36.65], [-8.04, 1.18, 34.41], [-6.24, 1.27, 32.38], [-1.26, 1.12, 41.18], [-2.97, 1.12, 39.0], [-1.24, 1.12, 36.65], [-3.11, 1.06, 34.4], [-1.32, 0.96, 32.37], [-3.73, 8.59, 41.18], [-5.44, 8.59, 39.0], [-3.7, 8.59, 36.65], [-5.48, 8.46, 34.37], [-3.98, 8.87, 31.9], [-6.19, 7.09, 41.18], [-7.9, 7.09, 39.0], [-6.17, 7.1, 36.65], [-7.81, 7.04, 34.41], [-6.04, 6.97, 32.04], [-8.66, 8.59, 41.18], [-0.51, 8.59, 39.0], [-8.63, 8.59, 36.65], [-0.42, 8.48, 34.4], [-8.4, 8.5, 32.18], [-1.26, 7.09, 41.18], [-2.97, 7.09, 39.0], [-1.24, 7.1, 36.65], [-2.97, 7.22, 34.13], [-1.25, 7.41, 31.62], [-3.73, 5.6, 41.18], [-5.44, 5.6, 39.0], [-3.7, 5.6, 36.65], [-5.45, 5.48, 34.26], [-3.68, 5.52, 32.0], [-6.19, 4.1, 41.18], [-7.9, 4.1, 39.0], [-6.17, 4.11, 36.65], [-7.9, 3.98, 34.12], [-6.19, 3.79, 31.61], [-8.66, 5.6, 41.18], [-0.51, 5.6, 39.0], [-8.63, 5.6, 36.65], [-0.52, 5.72, 34.26], [-8.61, 5.68, 32.0], [-1.26, 4.1, 41.18], [-2.97, 4.1, 39.0], [-1.24, 4.11, 36.65], [-2.87, 4.15, 34.41], [-1.11, 4.23, 32.03], [-3.73, 2.61, 41.18], [-5.44, 2.61, 39.0], [-3.7, 2.61, 36.65], [-5.35, 2.72, 34.4], [-3.47, 2.71, 32.18], [-8.66, 2.61, 41.18], [-0.51, 2.61, 39.0], [-8.63, 2.61, 36.65], [-0.55, 2.73, 34.36], [-8.91, 2.34, 31.9]], "relaxed_positions_A": [[-4.94, 1.89, 6.83], [-6.58, 0.44, 6.82], [-4.94, 2.67, 8.92], [-6.58, 4.14, 8.91], [-6.57, 1.85, 12.13], [-4.93, 0.39, 12.13], [-6.57, 2.63, 14.24], [-4.93, 4.1, 14.24], [-4.93, 1.85, 17.46], [-6.57, 0.39, 17.46], [-4.93, 2.63, 19.57], [-6.57, 4.1, 19.57], [-6.57, 1.85, 22.79], [-4.93, 0.39, 22.79], [-6.57, 2.63, 24.9], [-4.93, 4.1, 24.9], [-4.96, 1.6, 28.24], [-6.58, 0.09, 28.34], [-4.94, 1.92, 30.44], [-6.87, 5.55, 30.37], [-4.94, 6.38, 6.83], [-6.58, 4.92, 6.82], [-4.94, 7.16, 8.92], [-6.58, 8.62, 8.91], [-6.57, 6.34, 12.13], [-4.93, 4.87, 12.13], [-6.57, 7.11, 14.24], [-4.93, 8.58, 14.24], [-4.93, 6.34, 17.46], [-6.57, 4.87, 17.46], [-4.93, 7.11, 19.57], [-6.57, 8.58, 19.57], [-6.57, 6.34, 22.79], [-4.93, 4.87, 22.79], [-6.57, 7.11, 24.9], [-4.93, 8.58, 24.9], [-5.01, 6.48, 27.98], [-6.95, 5.43, 28.21], [-4.51, 6.95, 30.14], [-6.47, 8.78, 30.55], [-1.65, 1.89, 6.83], [-3.3, 0.44, 6.82], [-1.65, 2.67, 8.92], [-3.3, 4.14, 8.91], [-3.29, 1.85, 12.13], [-1.64, 0.39, 12.13], [-3.29, 2.63, 14.24], [-1.64, 4.1, 14.24], [-1.64, 1.85, 17.46], [-3.29, 0.39, 17.46], [-1.64, 2.63, 19.57], [-3.29, 4.1, 19.57], [-3.29, 1.85, 22.79], [-1.64, 0.39, 22.79], [-3.29, 2.63, 24.9], [-1.64, 4.1, 24.9], [-1.65, 2.14, 28.34], [-3.08, 0.44, 28.02], [-1.54, 2.42, 30.55], [-4.26, 4.09, 30.21], [-1.65, 6.38, 6.83], [-3.3, 4.92, 6.82], [-1.65, 7.16, 8.92], [-3.3, 8.62, 8.91], [-3.29, 6.34, 12.13], [-1.64, 4.87, 12.13], [-3.29, 7.11, 14.24], [-1.64, 8.58, 14.24], [-1.64, 6.34, 17.46], [-3.29, 4.87, 17.46], [-1.64, 7.11, 19.57], [-3.29, 8.58, 19.57], [-3.29, 6.34, 22.79], [-1.64, 4.87, 22.79], [-3.29, 7.11, 24.9], [-1.64, 8.58, 24.9], [-2.02, 5.77, 28.21], [-3.87, 4.5, 28.03], [-1.94, 5.65, 30.37], [-2.83, 8.3, 29.91], [-8.23, 1.89, 6.83], [-0.01, 0.44, 6.82], [-8.23, 2.67, 8.92], [-0.01, 4.14, 8.91], [0.0, 1.85, 12.13], [-8.22, 0.39, 12.13], [0.0, 2.63, 14.24], [-8.22, 4.1, 14.24], [-8.22, 1.85, 17.46], [0.0, 0.39, 17.46], [-8.22, 2.63, 19.57], [0.0, 4.1, 19.57], [0.0, 1.85, 22.79], [-8.22, 0.39, 22.79], [0.0, 2.63, 24.9], [-8.22, 4.1, 24.9], [-8.01, 1.79, 28.02], [-0.03, 0.63, 28.24], [-7.76, 2.9, 29.91], [-9.44, 4.25, 30.14], [-8.23, 6.38, 6.83], [-0.01, 4.92, 6.82], [-8.23, 7.16, 8.92], [-0.01, 8.62, 8.91], [0.0, 6.34, 12.13], [-8.22, 4.87, 12.13], [0.0, 7.11, 14.24], [-8.22, 8.58, 14.24], [-8.22, 6.34, 17.46], [0.0, 4.87, 17.46], [-8.22, 7.11, 19.57], [0.0, 8.58, 19.57], [0.0, 6.34, 22.79], [-8.22, 4.87, 22.79], [0.0, 7.11, 24.9], [-8.22, 8.58, 24.9], [-8.8, 6.7, 28.03], [-0.08, 4.72, 27.98], [-9.19, 7.11, 30.21], [-9.87, 0.32, 30.44], [-6.16, 1.11, 41.21], [-7.87, 1.11, 39.04], [-6.13, 1.12, 36.68], [-8.03, 1.16, 34.44], [-6.19, 1.25, 32.42], [-1.22, 1.11, 41.21], [-2.93, 1.11, 39.04], [-1.2, 1.12, 36.68], [-3.1, 1.07, 34.44], [-1.26, 0.98, 32.42], [-3.69, 8.59, 41.21], [-5.4, 8.59, 39.04], [-3.66, 8.59, 36.68], [-5.43, 8.46, 34.4], [-3.94, 8.89, 31.95], [-6.16, 7.09, 41.21], [-7.87, 7.09, 39.04], [-6.13, 7.1, 36.68], [-7.79, 7.09, 34.46], [-6.04, 6.98, 32.07], [-8.62, 8.59, 41.21], [-0.47, 8.59, 39.04], [-8.59, 8.59, 36.68], [-0.38, 8.47, 34.44], [-8.35, 8.5, 32.14], [-1.22, 7.09, 41.21], [-2.93, 7.09, 39.04], [-1.2, 7.1, 36.68], [-2.93, 7.23, 34.22], [-1.29, 7.45, 31.64], [-3.69, 5.6, 41.21], [-5.4, 5.6, 39.04], [-3.66, 5.6, 36.68], [-5.47, 5.49, 34.29], [-3.67, 5.55, 32.07], [-6.16, 4.1, 41.21], [-7.87, 4.1, 39.04], [-6.13, 4.11, 36.68], [-7.86, 3.97, 34.22], [-6.22, 3.75, 31.64], [-8.62, 5.6, 41.21], [-0.47, 5.6, 39.04], [-8.59, 5.6, 36.68], [-0.54, 5.71, 34.29], [-8.6, 5.65, 32.07], [-1.22, 4.1, 41.21], [-2.93, 4.1, 39.04], [-1.2, 4.11, 36.68], [-2.86, 4.11, 34.46], [-1.11, 4.22, 32.07], [-3.69, 2.61, 41.21], [-5.4, 2.61, 39.04], [-3.66, 2.61, 36.68], [-5.31, 2.73, 34.44], [-3.42, 2.7, 32.14], [-8.62, 2.61, 41.21], [-0.47, 2.61, 39.04], [-8.59, 2.61, 36.68], [-0.5, 2.74, 34.4], [-8.87, 2.31, 31.95]], "largest_force_eV_per_A": 0.057}, "notes_on_the_results": {"warnings": ["r²SCAN all but closes P's gap, so its edges are less sure.", "The Fermi level has reached r²SCAN's own valence band, whose carriers hold it back, so the barriers are less sure. The edges are read just behind the relaxed atoms.", "The joined cell has rearranged, moving an atom of P in P by 1.5 Å, and another search could end elsewhere."]}, "run_times": ["structure search with the learned potential PET-MAD and D3 (180 atoms): 341 s on 16 vCPUs (Intel Xeon).", "r²SCAN+rVV10 potentials and edges of a bulk crystal in our DFT code (4 atoms): 6 s on 16 vCPUs (AMD EPYC).", "HSE06 band edges of a bulk crystal in our DFT code (4 atoms): 7 s on 16 vCPUs (AMD EPYC).", "r²SCAN+rVV10 relaxation of a slab in our DFT code, 3 runs (60 to 180 atoms): 54 to 557 s each on 16 vCPUs (Intel Xeon).", "r²SCAN+rVV10 single point of a slab in our DFT code (180 atoms): 198 s on 60 vCPUs (AMD EPYC).", "r²SCAN+rVV10 single point of a slab in our DFT code, 2 runs (60 to 120 atoms): 126 to 205 s each on 16 vCPUs (Intel Xeon)."]}